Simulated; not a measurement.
{"formula": "Sr4N2AtBr", "space_group": "R-3m", "property": "Bader charges", "method": {"name": "r²SCAN+rVV10, with Bader's analysis of the density", "program": "our DFT code", "known_error": "In our tests on over 100 crystals, our DFT code's and VASP's mean charges of an element differed by 0.01 e in the median, and by about 0.3 e at most, in perchlorates, where our DFT code's match a calculation with all the electrons."}, "notes": ["A Bader charge is not an oxidation state: in a salt it's usually smaller, and in an alloy it also counts how the atoms share the space.", "Our own script averages the atoms' charges, and gives any maximum of the density on a bond between two like atoms of a non-metal or metalloid to those atoms.", "The values leave out spin–orbit coupling.", "The remaining notes are on the crystal's structure and ground state.", "Nearly all the compounds of At from which the hull is built are copies of like elements' compounds, so a missing competing phase is likelier than usual.", "Spin–orbit coupling, left out unless a result names it, is strong in At. In our r²SCAN tests it raised four astatides' formation energies by 0.2 eV per At atom, lowered KAtF₄'s by as much, and narrowed the astatides' gaps by up to 0.9 eV.", "The gap in r²SCAN+rVV10 is typically 20 to 30% too narrow, by our tests.", "With spin–orbit coupling a gap in r²SCAN+rVV10 is usually too narrow, so it needn't be nearer the real one than the gap without."], "structure": {"cell": {"a": 3.975, "c": 45.403}, "sites": [["Sr", "6c", 0, 0, 0.1163], ["Sr", "6c", 0, 0, 0.3916], ["N", "6c", 0, 0, 0.246], ["At", "3a", 0, 0, 0], ["Br", "3b", 0, 0, 0.5]], "relaxed_in": "r²SCAN+rVV10", "starting_structure": "a guess, made by putting other elements into another crystal's structure, with its cell estimated from like compounds, by learned potentials and a fit to DFT's volumes"}, "values": {"mean_charges_e": {"Sr": 1.42, "N": -2.01, "At": -0.79, "Br": -0.85}, "mean_basin_volumes_Å3": {"Sr": 19.4, "N": 23.6, "At": 45.6, "Br": 36.6}}, "ground_state": {"method": "r²SCAN+rVV10", "program": "our DFT code", "energy_above_hull_meV_per_atom": 4, "magnetic_order": "none"}, "run_times": {"this_property": ["Our DFT code, r²SCAN+rVV10 single point with Bader charges (8 atoms, 200 k-points): 18 s on 4 vCPUs (Intel Xeon)."]}}